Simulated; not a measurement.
{"formula": "Sc11Ag4Zn9", "space_group": "Cmmm", "property": "Bader charges", "method": {"name": "r²SCAN, with Bader's analysis of the density", "program": "our DFT code", "known_error": "In our tests on over 100 crystals, our DFT code's and VASP's mean charges of an element differed by 0.01 e in the median, and by about 0.3 e at most, in perchlorates, where our DFT code's match a calculation with all the electrons."}, "notes": ["Sites are numbered by element in the order of the structure's list, and are given only where an element's atoms differ by 0.05 e or more.", "A Bader charge is not an oxidation state: in a salt it's usually smaller, and in an alloy it also counts how the atoms share the space.", "Our own script averages the atoms' charges, and gives any maximum of the density on a bond between two like atoms of a non-metal or metalloid to those atoms.", "Electrons between the atoms, as in an electride, count as an atom's unless the density has a maximum there."], "caution": "The crystal's structure or ground state is in some doubt; see the notes after the results.", "values": {"mean_charges_e": {"Sc": 1.48, "Ag": -1.31, "Zn": -1.22}, "charges_of_unlike_sites_e": {"Sc1": 1.45, "Sc2": 1.5, "Sc3": 1.44, "Sc4": 1.54, "Sc5": 1.45, "Zn1": 0.08, "Zn2": -1.37, "Zn3": -1.4}, "mean_basin_volumes_Å3": {"Sc": 12.2, "Ag": 26.0, "Zn": 23.8}}, "structure": {"cell": {"a": 13.612, "b": 19.791, "c": 3.363}, "sites": [["Sc", "2a", 0, 0, 0], ["Sc", "4g", 0.2399, 0, 0], ["Sc", "4i", 0, 0.1717, 0], ["Sc", "4i", 0, 0.3481, 0], ["Sc", "8p", 0.2382, 0.1719, 0], ["Ag", "8q", 0.1466, 0.412, 0.5], ["Zn", "2c", 0.5, 0, 0.5], ["Zn", "8q", 0.1158, 0.2596, 0.5], ["Zn", "8q", 0.1204, 0.085, 0.5]], "relaxed_in": "r²SCAN", "starting_structure": "a guess, made by putting other elements into a known structure and scaling its cell"}, "ground_state": {"method": "r²SCAN", "program": "our DFT code", "energy_above_hull_meV_per_atom": 59, "magnetic_order": "none"}, "notes_on_the_results": {"notes": ["The remaining notes are on the crystal's structure and ground state.", "The crystal's relaxation moved far from the starting structure."]}, "run_times": {"this_property": ["Our DFT code, r²SCAN single point with Bader charges (24 atoms, 216 k-points): 34 s on 16 vCPUs (Intel Xeon)."]}}